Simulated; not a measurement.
{"formula": "Au(AsF6)2", "space_group": "P-1", "property": "orbital make-up of the electronic states", "method": {"name": "r²SCAN+rVV10, with Löwdin's projections of the states", "program": "our DFT code", "known_error": "In our tests on 61 crystals, our DFT code and VASP agreed within 0.05 eV on a centre and 1 point on a share nine times in ten, but another choice of orbitals often changes a share by 10 to 60% of itself, and typically moves a centre by 0.1 eV, or by 0.3 for an early metal's d and 0.7 for a metal's p."}, "notes": ["Our DFT code projects the states on free atoms' orbitals, made orthogonal by Löwdin's method, and our own script averages over energy, so counts and shares are approximate.", "A shell's centre is the mean energy of the middle 80% of its filled states, over all its element's atoms, and its marks are the means around their 10% and 90% points. Its count includes its share of the bonds, so a formally empty shell has one too.", "What a shell has below the lowest energy that is counted, as in the 2s bands of N, O and F, is left out, so its count can be short.", "Energies are from the valence-band top, and states are counted down to −12 eV, or −17 for As 4s. A shell may have gaps between its marks, so its centre is a mean and needn't be a level. Weight in a distant band can pull a mark far out, and the centre too.", "The shares of the highest filled and the lowest empty state are means over any states that are degenerate with them. Those within 0.3 eV can differ, since a flatter band nearby can outweigh that state.", "The rest of the states lies in shells that aren't named, such as most elements' outer s, or in no orbital, as between the atoms. Most metals' empty p shells aren't projected on, so their neighbours' counts and shares take in part of that weight.", "These states are calculated without spin–orbit coupling, which would split Au 5d.", "The remaining notes are on the crystal's structure and ground state.", "Without a U, the gap in r²SCAN+rVV10 of a compound with moments on an open d shell can be several times too narrow.", "With spin–orbit coupling a gap in r²SCAN+rVV10 is usually too narrow, so it needn't be nearer the real one than the gap without.", "r²SCAN+rVV10 can choose the wrong magnetic order, or give one to a crystal that really has none."], "caution": "The crystal's structure or ground state is in some doubt; see the notes after the results.", "values": {"filled_shells": {"Au 5d": {"electrons_per_atom": 9.2, "centre_eV": -1.77, "lower_mark_eV": -5.0, "upper_mark_eV": -0.4}, "As 4s": {"electrons_per_atom": 0.6, "centre_eV": -9.98, "lower_mark_eV": -10.1, "upper_mark_eV": -9.4}, "As 4p": {"electrons_per_atom": 0.9, "centre_eV": -6.12, "lower_mark_eV": -6.8, "upper_mark_eV": -4.1}, "F 2p": {"electrons_per_atom": 5.5, "centre_eV": -3.41, "lower_mark_eV": -6.5, "upper_mark_eV": -1.7}}, "shares_within_0.3_eV_of_the_valence_band_top_percent": {"Au 5d": 53, "F 2p": 43, "the rest": 3}, "shares_within_0.3_eV_of_the_conduction_band_bottom_percent": {"Au 5d": 66, "F 2p": 29, "As 4s": 1, "As 4p": 1, "the rest": 3}, "shares_of_the_highest_filled_state_percent": {"Au 5d": 53, "F 2p": 44, "the rest": 3}, "shares_of_the_lowest_empty_state_percent": {"Au 5d": 67, "F 2p": 29, "As 4s": 1, "As 4p": 1, "the rest": 3}}, "structure": {"cell": {"a": 5.063, "b": 5.093, "c": 8.303, "alpha": 76.29, "beta": 88.09, "gamma": 69.66}, "sites": [["Au", "1a", 0, 0, 0], ["As", "2i", 0.2457, 0.5325, 0.7307], ["F", "2i", 0.103, 0.2685, 0.2621], ["F", "2i", 0.1764, 0.2999, 0.6371], ["F", "2i", 0.2129, 0.2997, 0.9349], ["F", "2i", 0.2948, 0.7603, 0.5586], ["F", "2i", 0.3173, 0.744, 0.8645], ["F", "2i", 0.4003, 0.6683, 0.2375]], "relaxed_in": "r²SCAN+rVV10", "starting_structure": "a guess, made by putting other elements into another crystal's structure, and relaxing or resizing it with learned potentials"}, "ground_state": {"method": "r²SCAN+rVV10", "program": "our DFT code", "energy_above_hull_meV_per_atom": 0, "magnetic_order": "antiferromagnetic"}, "notes_on_the_results": {"notes": ["The remaining notes are on the crystal's structure and ground state.", "The ground state's band edges weren't searched for again with spin–orbit coupling, so its gap with that may be too wide."]}, "run_times": {"this_property": ["Our DFT code, r²SCAN+rVV10 single point with density of states (30 atoms, 45 k-points, 490-point k-mesh for the density of states, spin-polarised): 3.4 min on 16 vCPUs (AMD EPYC)."]}}